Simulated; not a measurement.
{"series": "Paramagnetic pairs with F on a site of O in hexagonal La₂O₃, at the charge -3", "what_changes": "its partner (a small v is a vacancy)", "about": "These values are gathered from the members' own records, and the series may have further members that aren't given here. A pair of members is compared in the methods that have both. The methods disagree on it if two put it in opposite orders, each by more than any stated margin, and it's otherwise too close to tell if one is within that margin. Signs are counted likewise. A percentage is null where the mean size is within the margin. Agreement between methods doesn't show that they're right.", "quantities": [{"quantity": "the principal hyperfine coupling of ¹³⁹La, for the shell and along the axis where it's largest in HSE06, in MHz", "methods_and_checks": ["These are calculated by DFT in VASP, in HSE06, a dielectric-dependent PBE0, r²SCAN and PBEsol, all at HSE06's static structure, with no spin–orbit coupling. Even in the hybrids, a small isotropic part can be off by tens of per cent or more for that reason, as each record's tests on radicals show. Each cell has one k-point. For the same spin density a coupling goes as 1/S. Against measured couplings, HSE06's median error in size was 7% for nuclei other than transition-metal guests' own, which passed our check, and 39% for those, which missed it: d³ and d⁵ ions were too small, and the d⁷ and d⁸ ions of Co, Ni and Cu too large."], "members": [{"member": "v_La, S = 1/2", "note": "on site 2 of O's 2 kinds (4 La at a mean 2.39 Å in the crystal)", "HSE06": 18.4, "DD-PBE0": 18.5, "r²SCAN": 17.1, "PBEsol": 18.0}, {"member": "v_O, S = 1", "note": "on site 1 of O's 2 kinds (6 La at a mean 2.73 Å in the crystal) and site 2 of O's 2 kinds (4 La at a mean 2.39 Å in the crystal); another state is close", "HSE06": 140.0, "DD-PBE0": 139.0, "r²SCAN": 141.0}]}, {"quantity": "the principal hyperfine coupling of ¹⁷O, for the shell and along the axis where it's largest in HSE06, in MHz", "methods_and_checks": ["These are calculated by DFT in VASP, in HSE06, a dielectric-dependent PBE0, r²SCAN and PBEsol, all at HSE06's static structure, with no spin–orbit coupling. Even in the hybrids, a small isotropic part can be off by tens of per cent or more for that reason, as each record's tests on radicals show. Each cell has one k-point. For the same spin density a coupling goes as 1/S. Against measured couplings, HSE06's median error in size was 7% for nuclei other than transition-metal guests' own, which passed our check, and 39% for those, which missed it: d³ and d⁵ ions were too small, and the d⁷ and d⁸ ions of Co, Ni and Cu too large."], "members": [{"member": "v_La, S = 1/2", "note": "on site 2 of O's 2 kinds (4 La at a mean 2.39 Å in the crystal)", "HSE06": -9.75, "DD-PBE0": -9.64, "r²SCAN": -11.4, "PBEsol": -5.65}, {"member": "v_O, S = 1", "note": "on site 1 of O's 2 kinds (6 La at a mean 2.73 Å in the crystal) and site 2 of O's 2 kinds (4 La at a mean 2.39 Å in the crystal); another state is close", "HSE06": -4.65, "DD-PBE0": -4.58, "r²SCAN": -4.42, "PBEsol": -3.33}], "agreement": {"margin": 1.0, "all methods": {"on_each_member's_sign": {"agree": 2, "disagree": 0}, "on_each_pair's_order": {"agree": 1, "disagree": 0}}, "DD-PBE0 against HSE06": {"on_each_member's_sign": {"agree": 2, "disagree": 0}, "on_each_pair's_order": {"agree": 1, "disagree": 0}, "mean_difference": 0.09, "mean_absolute_difference_as_percent_of_the_mean_size": 1.2, "mean_absolute_difference_in_changes_between_members_as_percent_of_their_mean_size": 0.8}, "r²SCAN against HSE06": {"on_each_member's_sign": {"agree": 2, "disagree": 0}, "on_each_pair's_order": {"agree": 1, "disagree": 0}, "mean_difference": -0.71, "mean_absolute_difference_as_percent_of_the_mean_size": 13.1, "mean_absolute_difference_in_changes_between_members_as_percent_of_their_mean_size": 36.9}, "PBEsol against HSE06": {"on_each_member's_sign": {"agree": 2, "disagree": 0}, "on_each_pair's_order": {"agree": 1, "disagree": 0}, "mean_difference": 2.71, "mean_absolute_difference_as_percent_of_the_mean_size": 37.6, "mean_absolute_difference_in_changes_between_members_as_percent_of_their_mean_size": 54.5}}}]}